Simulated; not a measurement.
{"formula": "Sc4PtCu3", "space_group": "R-3m", "property": "orbital make-up of the electronic states", "method": {"name": "r²SCAN, with Löwdin's projections of the states", "program": "our DFT code", "known_error": "In our tests on 61 crystals, our DFT code and VASP agreed within 0.05 eV on a centre and 1 point on a share nine times in ten, but another choice of orbitals often changes a share by 10 to 60% of itself, and typically moves a centre by 0.1 eV, or by 0.3 for an early metal's d and 0.7 for a metal's p."}, "notes": ["Our DFT code projects the states on free atoms' orbitals, made orthogonal by Löwdin's method, and our own script averages over energy, so counts and shares are approximate.", "A shell's centre is the mean energy of the middle 80% of its filled states, over all its element's atoms, and its marks are the means around their 10% and 90% points. Its count includes its share of the bonds, so a formally empty shell has one too.", "Energies are from the Fermi level, and states are counted down to −12 eV, or −17 for Sc 3d. A shell may have gaps between its marks, so its centre is a mean and needn't be a level. Weight in a distant band can pull a mark far out, and the centre too.", "Densities of states are of both spins, and are converged to about 5%, except beside narrow peaks and in dips. Those at the Fermi level are averaged over about 0.1 eV, so beside a steep edge they take in its tail.", "The rest of the states lies in shells that aren't named, such as most elements' outer s, or in no orbital, as between the atoms. Most metals' empty p shells aren't projected on, so their neighbours' counts and shares take in part of that weight.", "The d shell of Sc is wide enough to take in part of the neighbours' states, so its weight in the filled states and at the Fermi level can be too high.", "These states are calculated without spin–orbit coupling, which would split Pt 5d."], "caution": "The crystal's structure or ground state is in some doubt; see the notes after the results.", "structure": {"cell": {"a": 4.587, "c": 22.551}, "sites": [["Sc", "6c", 0, 0, 0.1252], ["Sc", "6c", 0, 0, 0.3753], ["Pt", "3a", 0, 0, 0], ["Cu", "3b", 0, 0, 0.5], ["Cu", "6c", 0, 0, 0.2481]], "relaxed_in": "r²SCAN", "starting_structure": "a guess, made by putting other elements into another crystal's structure, and relaxing or resizing it with learned potentials"}, "values": {"filled_shells": {"Sc 3d": {"electrons_per_atom": 1.9, "centre_eV": -2.15, "lower_mark_eV": -4.5, "upper_mark_eV": -0.2}, "Pt 5d": {"electrons_per_atom": 9.0, "centre_eV": -3.99, "lower_mark_eV": -4.7, "upper_mark_eV": -2.7}, "Cu 3d": {"electrons_per_atom": 9.7, "centre_eV": -3.28, "lower_mark_eV": -3.9, "upper_mark_eV": -2.7}}, "states_at_the_fermi_level_per_eV_per_atom": 0.62, "mean_states_per_eV_per_atom_in_ranges_from_the_fermi_level": {"−1.5 to 0 eV": 0.54, "−0.3 to 0 eV": 0.7, "0 to 0.3 eV": 0.53, "0 to 1.5 eV": 0.87}, "shares_at_the_fermi_level_percent": {"Sc 3d": 58, "Cu 3d": 7, "Pt 5d": 3, "the rest": 32}, "states_at_the_fermi_level_per_eV_per_atom_of_its_element": {"Sc 3d": 0.72, "Pt 5d": 0.13, "Cu 3d": 0.12}}, "ground_state": {"method": "r²SCAN", "program": "our DFT code", "energy_above_hull_meV_per_atom": 0, "magnetic_order": "none"}, "notes_on_the_results": {"notes": ["Within 1.5 eV of the Fermi level the density of states, per eV and atom and averaged over about 0.1 eV, is highest (1.50) at the upper end of that range. Within 1.5 eV of the Fermi level it is lowest (0.26) at the lower end of that range.", "The remaining notes are on the crystal's structure and ground state.", "Learned potentials relaxed some other structures of this formula and put them higher, and DFT didn't calculate them, so one may still be lower."]}, "run_times": {"this_property": ["Our DFT code, r²SCAN single point with density of states (8 atoms, 9×9×9 k-mesh, 17×17×17 k-mesh for the density of states): 29 s on 16 vCPUs (AMD EPYC)."]}}